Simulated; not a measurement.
{"material": "P4₂/mnm MgF₂(100) on Cmc2₁ Ge₂ON₂(110)", "family": "junctions of semiconductors and insulators", "design": {"substrate": "Ge2ON2", "film": "MgF2", "fit": 1}, "method": "One abrupt interface between two stoichiometric slabs in vacuum, at 0 K, with the film strained to the substrate. Indices are on the axes of each space group's standard setting. Each crystal was relaxed beforehand in r²SCAN+rVV10 in VASP. The learned potential PET-MAD ranked its faces and endings, and with D3 chose the arrangement, and but for magnetic metals and some other magnets set the film's thinning and inner displacements and each slab's far face, which DFT holds as they are. r²SCAN+rVV10 in our DFT code (PAW, 480 eV, dipole correction) relaxed up to 6 Å on each side of the interface, and the same atoms of each slab alone, for up to three pairs of endings. The values are those of the pair with the highest work of separation less the cost of its two cuts, which is the potential's less what the bare slabs gain in DFT. Band edges are those of the unstrained bulk crystals in HSE06, plus any spin–orbit shift from r²SCAN in VASP, lined up by the atoms' potentials in each slab's middle, and followed to the interface along any field there.", "check_against_measurements": {"summary": "The valence offsets were compared with published measurements on 103 pairs, whatever face was measured, and the conduction offsets on 40, many of them derived from measured gaps. They were 0.91 and 0.93 eV off (root mean square). Half of the valence offsets were within 0.38 eV, but 19 missed by over 1 eV, and the worst by 3.9 eV. Sorted afterwards, those with a face that is said to be made neutral by a partly filled plane, or with a warning of a field, did no better than predicting no change, and those with a gap of over 6 eV were about 1.2 eV off. The work and the dipole are unchecked. About a fifth of the library was added after this comparison: most of its magnets, ordered alloys and semimetals, every crystal of over 24 atoms, and those with Pr, Nd or a noble gas.", "properties": {"valence offset": {"bar": "missed, with a mean error in a change of 0.92 eV, against a bar of 0.35 and 1.76 for predicting no change", "least_change_taken_as_resolved": "0.95 eV"}, "conduction offset": {"bar": "missed, with a mean error in a change of 0.70 eV, against a bar of 0.35 and 1.42 for predicting no change", "least_change_taken_as_resolved": "0.95 eV"}}}, "warnings": ["Nothing tests how far the two crystals would react in time, or whether this interface could be grown. Other faces, endings or oxygen contents can give very different values."], "caution": "Some of these results are doubtful; see the notes after them.", "substrate": {"formula": "Ge2ON2", "space_group": "Cmc2_1", "lattice_lengths_A": [9.301, 5.747, 5.109], "face": "(110)", "cells_in_the_ending": 1, "outer_planes_before_relaxing": "GeN, O at 0.4 Å, GeN at 1.4 Å, GeN at 1.9 Å", "on_the_relaxed_bare_face": "each element's outermost atom lies at a depth of 0.0 Å for N, 0.4 Å for Ge and 0.4 Å for O", "hse06_gap_eV": 4.46, "r2scan_rvv10_gap_without_spin_orbit_coupling_eV": 3.38, "spin_orbit_coupling_included": true, "bare_ionisation_energy_eV": 7.93, "bare_electron_affinity_eV": 3.47}, "film": {"formula": "MgF2", "space_group": "P4_2/mnm", "lattice_lengths_A": [4.586, 4.586, 3.027], "face": "(100)", "cells_in_the_ending": 1, "outer_planes_before_relaxing": "F, Mg at 0.9 Å, F at 1.8 Å, F at 2.3 Å", "on_the_relaxed_bare_face": "each element's outermost atom lies at a depth of 0.0 Å for F and 0.9 Å for Mg", "note": "The lattice lengths are the unstrained crystal's, and the bare levels the strained film's.", "hse06_gap_eV": 9.63, "r2scan_rvv10_gap_without_spin_orbit_coupling_eV": 8.14, "spin_orbit_coupling_included": false, "bare_ionisation_energy_eV": 11.29, "bare_electron_affinity_eV": 1.66}, "fit": "6 cells of MgF₂(100) on 3 of Ge₂ON₂(110), with [01-1] along [1-10], in 83.8 Å² and 264 atoms; the film is strained by +3.7% and −3.0% in the plane and +0.3% along its normal", "values": {"valence_offset_eV": -4.03, "conduction_offset_eV": 1.14, "work_of_separation_J_per_m2": 0.82, "shortest_distance_across_A": 1.8, "interface_dipole_eV": -0.67, "alignment": "straddling (type I), with the lower conduction edge in Ge₂ON₂ and the higher valence edge in Ge₂ON₂"}, "standard_errors": {}, "definitions": {"valence_offset_eV": "The film's valence edge less the substrate's.", "conduction_offset_eV": "The film's conduction edge less the substrate's.", "work_of_separation_J_per_m2": "The energy to part the interface into two relaxed slabs, with the film still strained.", "shortest_distance_across_A": "The shortest distance between an atom of the substrate and one of the film.", "interface_dipole_eV": "How far joining raises the film's levels against the substrate's, from where a common vacuum level puts them."}, "search": ["the learned potential PET-MAD, with D3's dispersion, relaxed 32 placings, and has a work of separation of 0.78 J/m² for this one", "Ge₂ON₂ ends, before relaxing and in one cell of its face, in GeN, O at 0.4 Å, GeN at 1.4 Å, GeN at 1.9 Å", "MgF₂ ends, before relaxing and in one cell of its face, in F, Mg at 0.9 Å, F at 1.8 Å, F at 2.3 Å"], "other_endings": [], "bonding": "shortest distance across 1.80 Å (F–Ge, the film's atom first); contacts within 1.17 times their covalent radii and 0.7 Å of both atoms' shortest: F–Ge 3.6 per nm² at 1.80–1.94 Å, Mg–N 2.4 per nm² at 2.07–2.12 Å", "structure": {"cell_A": [[0.0, 5.467, 0.0], [-15.327, 0.0, 0.0], [0.0, 0.0, 50.4]], "symbols": "N Ge O N Ge Ge N O Ge N N Ge O N Ge Ge N O Ge N N Ge O N Ge Ge N O Ge N N Ge O N Ge Ge N O Ge N N Ge O N Ge Ge N O Ge N N Ge O N Ge Ge N O Ge N N Ge O N Ge Ge N O Ge N N Ge O N Ge Ge N O Ge N N Ge O N Ge Ge N O Ge N N Ge O N Ge Ge N O Ge N N Ge O N Ge Ge N O Ge N N Ge O N Ge Ge N O Ge N F Mg F F Mg F F Mg F F Mg F F Mg F F Mg F F Mg F F Mg F F Mg F F Mg F F Mg F F Mg F F Mg F F Mg F F Mg F F Mg F F Mg F F Mg F F Mg F F Mg F F Mg F F Mg F F Mg F F Mg F F Mg F F Mg F F Mg F F Mg F F Mg F F Mg F F Mg F F Mg F F Mg F F Mg F F Mg F F Mg F F Mg F F Mg F F Mg F F Mg F F Mg F F Mg F F Mg F F Mg F F Mg F F Mg F F Mg F F Mg F", "substrate_atoms": 120, "positions_from_the_learned_potential_A": [[-9.48, 2.43, 6.54], [-7.86, 2.77, 6.96], [-7.14, 4.34, 6.97], [-6.87, 1.56, 7.81], [-10.17, 1.74, 8.04], [-7.64, 5.45, 8.29], [-9.44, 0.11, 8.54], [-9.84, 2.78, 9.46], [-10.2, 4.46, 9.8], [-6.89, 4.81, 9.81], [-9.44, 4.81, 11.42], [-7.65, 5.13, 11.45], [-7.2, 1.32, 11.86], [-6.89, 4.02, 12.69], [-10.2, 4.19, 12.97], [-7.65, 2.42, 13.15], [-9.44, 2.59, 13.43], [-9.76, 5.3, 14.27], [-10.2, 1.48, 14.68], [-6.89, 1.81, 14.7], [-9.44, 1.79, 16.31], [-7.65, 2.11, 16.34], [-7.2, 3.77, 16.75], [-6.89, 1.0, 17.58], [-10.2, 1.17, 17.86], [-7.65, 4.87, 18.04], [-9.44, 5.04, 18.32], [-9.76, 2.27, 19.16], [-10.2, 3.93, 19.56], [-6.88, 4.26, 19.6], [-9.42, 4.21, 21.18], [-7.63, 4.55, 21.26], [-7.18, 0.72, 21.71], [-6.87, 3.42, 22.51], [-10.18, 3.5, 22.69], [-7.61, 1.8, 23.06], [-9.42, 1.92, 23.18], [-9.59, 4.6, 23.94], [-10.39, 0.68, 24.08], [-6.89, 1.22, 24.63], [-4.37, 2.43, 6.54], [-2.75, 2.77, 6.96], [-2.03, 4.34, 6.97], [-1.76, 1.56, 7.81], [-5.06, 1.74, 8.04], [-2.54, 5.45, 8.29], [-4.33, 0.11, 8.54], [-4.73, 2.78, 9.46], [-5.09, 4.46, 9.8], [-1.78, 4.81, 9.81], [-4.33, 4.81, 11.42], [-2.54, 5.13, 11.45], [-2.09, 1.32, 11.86], [-1.78, 4.02, 12.69], [-5.09, 4.19, 12.97], [-2.54, 2.42, 13.15], [-4.33, 2.59, 13.43], [-4.65, 5.3, 14.27], [-5.09, 1.48, 14.68], [-1.78, 1.81, 14.7], [-4.33, 1.79, 16.31], [-2.54, 2.11, 16.34], [-2.09, 3.77, 16.75], [-1.78, 1.0, 17.58], [-5.09, 1.17, 17.86], [-2.54, 4.87, 18.04], [-4.33, 5.04, 18.32], [-4.65, 2.27, 19.16], [-5.09, 3.93, 19.56], [-1.78, 4.28, 19.6], [-4.35, 4.3, 21.24], [-2.54, 4.59, 21.24], [-2.09, 0.75, 21.75], [-1.79, 3.47, 22.46], [-5.1, 3.65, 22.78], [-2.51, 1.89, 23.03], [-4.33, 2.03, 23.16], [-4.65, 4.71, 24.27], [-5.19, 0.95, 24.32], [-1.75, 1.45, 24.64], [-14.59, 2.43, 6.54], [-12.97, 2.77, 6.96], [-12.25, 4.34, 6.97], [-11.97, 1.56, 7.81], [-15.28, 1.74, 8.04], [-12.75, 5.45, 8.29], [-14.55, 0.11, 8.54], [-14.95, 2.78, 9.46], [-15.31, 4.46, 9.8], [-11.99, 4.81, 9.81], [-14.55, 4.81, 11.42], [-12.76, 5.13, 11.45], [-12.31, 1.32, 11.86], [-12.0, 4.02, 12.69], [-15.31, 4.19, 12.97], [-12.76, 2.42, 13.15], [-14.55, 2.59, 13.43], [-14.87, 5.3, 14.27], [-15.31, 1.48, 14.68], [-12.0, 1.81, 14.7], [-14.55, 1.79, 16.31], [-12.76, 2.11, 16.34], [-12.31, 3.77, 16.75], [-12.0, 1.0, 17.58], [-15.31, 1.17, 17.86], [-12.76, 4.87, 18.04], [-14.55, 5.04, 18.32], [-14.87, 2.27, 19.16], [-15.31, 3.93, 19.56], [-11.99, 4.2, 19.56], [-14.54, 4.27, 21.16], [-12.74, 4.56, 21.19], [-12.45, 0.81, 21.36], [-11.97, 3.41, 22.41], [-15.32, 3.66, 22.67], [-12.74, 1.77, 22.84], [-14.54, 2.08, 23.06], [-14.99, 4.83, 23.93], [-0.07, 1.02, 24.2], [-12.11, 0.79, 24.19], [-4.08, 5.16, 43.86], [-5.0, 1.11, 42.92], [-3.11, 1.06, 42.08], [-5.7, 0.1, 41.42], [-4.96, 3.89, 40.57], [-4.21, 2.24, 39.69], [-4.21, 4.98, 39.13], [-4.96, 1.16, 38.25], [-3.18, 0.97, 37.35], [-5.73, 0.06, 36.84], [-4.96, 3.89, 35.95], [-4.2, 2.27, 35.06], [-4.19, 5.0, 34.54], [-4.96, 1.16, 33.65], [-3.18, 0.97, 32.75], [-5.73, 0.06, 32.24], [-4.96, 3.89, 31.35], [-4.21, 2.23, 30.42], [-4.26, 4.94, 29.83], [-5.0, 1.14, 28.94], [-3.17, 0.92, 28.01], [-5.7, 0.1, 27.38], [-5.15, 3.8, 26.5], [-4.39, 1.87, 25.84], [-6.63, 1.52, 43.86], [-7.55, 2.93, 42.92], [-5.67, 2.88, 42.08], [-8.25, 1.93, 41.42], [-7.52, 0.25, 40.57], [-6.76, 4.06, 39.69], [-6.76, 1.33, 39.13], [-7.52, 2.98, 38.25], [-5.73, 2.79, 37.35], [-8.29, 1.88, 36.84], [-7.52, 0.25, 35.95], [-6.75, 4.09, 35.06], [-6.75, 1.35, 34.54], [-7.52, 2.98, 33.65], [-5.73, 2.79, 32.75], [-8.29, 1.88, 32.24], [-7.52, 0.25, 31.35], [-6.75, 4.09, 30.43], [-6.77, 1.33, 29.86], [-7.48, 3.03, 28.96], [-5.67, 2.83, 28.11], [-8.22, 1.96, 27.49], [-7.58, 0.27, 26.41], [-6.92, 4.0, 25.86], [-11.74, 5.16, 43.86], [-12.66, 1.11, 42.92], [-10.77, 1.06, 42.08], [-13.36, 0.1, 41.42], [-12.62, 3.89, 40.57], [-11.87, 2.24, 39.69], [-11.87, 4.98, 39.13], [-12.63, 1.16, 38.25], [-10.84, 0.97, 37.35], [-13.39, 0.06, 36.84], [-12.63, 3.89, 35.95], [-11.86, 2.27, 35.06], [-11.86, 5.0, 34.54], [-12.63, 1.16, 33.65], [-10.84, 0.97, 32.75], [-13.39, 0.06, 32.24], [-12.63, 3.89, 31.35], [-11.86, 2.29, 30.5], [-11.79, 5.06, 30.05], [-12.54, 1.16, 29.14], [-10.76, 1.08, 28.24], [-13.12, 5.46, 27.75], [-12.66, 3.81, 26.73], [-11.32, 3.0, 25.67], [-9.18, 3.34, 43.86], [-10.11, 4.75, 42.92], [-8.22, 4.71, 42.08], [-10.81, 3.75, 41.42], [-10.07, 2.07, 40.57], [-9.32, 0.42, 39.69], [-9.32, 3.16, 39.13], [-10.07, 4.81, 38.25], [-8.29, 4.61, 37.35], [-10.84, 3.7, 36.84], [-10.07, 2.07, 35.95], [-9.3, 0.44, 35.06], [-9.3, 3.18, 34.54], [-10.07, 4.81, 33.65], [-8.29, 4.61, 32.75], [-10.84, 3.7, 32.24], [-10.07, 2.07, 31.35], [-9.28, 0.46, 30.49], [-9.27, 3.17, 29.91], [-10.02, 4.87, 29.1], [-8.34, 4.69, 28.04], [-10.94, 3.78, 27.87], [-10.06, 2.32, 26.93], [-9.59, 0.77, 25.82], [-14.29, 1.52, 43.86], [-15.22, 2.93, 42.92], [-13.33, 2.88, 42.08], [-0.59, 1.93, 41.42], [-15.18, 0.25, 40.57], [-14.43, 4.06, 39.69], [-14.43, 1.33, 39.13], [-15.18, 2.98, 38.25], [-13.4, 2.79, 37.35], [-0.62, 1.88, 36.84], [-15.18, 0.25, 35.95], [-14.41, 4.09, 35.06], [-14.41, 1.35, 34.54], [-15.18, 2.98, 33.65], [-13.4, 2.79, 32.75], [-0.62, 1.88, 32.24], [-15.18, 0.25, 31.35], [-14.42, 4.04, 30.42], [-14.45, 1.26, 29.86], [-15.22, 2.92, 29.01], [-13.37, 2.66, 28.16], [-0.74, 1.77, 27.6], [-14.92, 0.18, 27.15], [-14.48, 4.01, 26.28], [-1.52, 3.34, 43.86], [-2.44, 4.75, 42.92], [-0.56, 4.71, 42.08], [-3.14, 3.75, 41.42], [-2.41, 2.07, 40.57], [-1.66, 0.42, 39.69], [-1.65, 3.16, 39.13], [-2.41, 4.81, 38.25], [-0.62, 4.61, 37.35], [-3.18, 3.7, 36.84], [-2.41, 2.07, 35.95], [-1.64, 0.44, 35.06], [-1.64, 3.18, 34.54], [-2.41, 4.81, 33.65], [-0.62, 4.61, 32.75], [-3.18, 3.7, 32.24], [-2.41, 2.07, 31.35], [-1.68, 0.4, 30.44], [-1.72, 3.11, 29.86], [-2.5, 4.75, 28.98], [-0.71, 4.59, 28.23], [-3.19, 3.71, 27.21], [-2.43, 1.99, 26.52], [-14.46, 1.28, 25.71]], "relaxed_positions_A": [[-9.48, 2.43, 6.54], [-7.86, 2.77, 6.96], [-7.14, 4.34, 6.97], [-6.87, 1.56, 7.81], [-10.17, 1.74, 8.04], [-7.64, 5.45, 8.29], [-9.44, 0.11, 8.54], [-9.84, 2.78, 9.46], [-10.2, 4.46, 9.8], [-6.89, 4.81, 9.81], [-9.44, 4.81, 11.42], [-7.65, 5.13, 11.45], [-7.2, 1.32, 11.86], [-6.89, 4.02, 12.69], [-10.2, 4.19, 12.97], [-7.65, 2.42, 13.15], [-9.44, 2.59, 13.43], [-9.76, 5.3, 14.27], [-10.2, 1.48, 14.68], [-6.89, 1.81, 14.7], [-9.44, 1.79, 16.31], [-7.65, 2.11, 16.34], [-7.2, 3.77, 16.75], [-6.89, 1.0, 17.58], [-10.2, 1.17, 17.86], [-7.65, 4.87, 18.04], [-9.44, 5.04, 18.32], [-9.76, 2.27, 19.16], [-10.2, 3.93, 19.56], [-6.88, 4.27, 19.61], [-9.42, 4.2, 21.19], [-7.64, 4.53, 21.26], [-7.17, 0.69, 21.74], [-6.88, 3.4, 22.51], [-10.19, 3.48, 22.69], [-7.62, 1.78, 23.08], [-9.42, 1.91, 23.2], [-9.57, 4.58, 23.93], [-10.39, 0.65, 24.07], [-6.89, 1.2, 24.64], [-4.37, 2.43, 6.54], [-2.75, 2.77, 6.96], [-2.03, 4.34, 6.97], [-1.76, 1.56, 7.81], [-5.06, 1.74, 8.04], [-2.54, 5.45, 8.29], [-4.33, 0.11, 8.54], [-4.73, 2.78, 9.46], [-5.09, 4.46, 9.8], [-1.78, 4.81, 9.81], [-4.33, 4.81, 11.42], [-2.54, 5.13, 11.45], [-2.09, 1.32, 11.86], [-1.78, 4.02, 12.69], [-5.09, 4.19, 12.97], [-2.54, 2.42, 13.15], [-4.33, 2.59, 13.43], [-4.65, 5.3, 14.27], [-5.09, 1.48, 14.68], [-1.78, 1.81, 14.7], [-4.33, 1.79, 16.31], [-2.54, 2.11, 16.34], [-2.09, 3.77, 16.75], [-1.78, 1.0, 17.58], [-5.09, 1.17, 17.86], [-2.54, 4.87, 18.04], [-4.33, 5.04, 18.32], [-4.65, 2.27, 19.16], [-5.09, 3.93, 19.56], [-1.78, 4.28, 19.61], [-4.35, 4.29, 21.24], [-2.54, 4.57, 21.25], [-2.07, 0.72, 21.77], [-1.79, 3.45, 22.47], [-5.1, 3.63, 22.77], [-2.51, 1.87, 23.04], [-4.33, 2.02, 23.17], [-4.64, 4.69, 24.28], [-5.19, 0.94, 24.32], [-1.75, 1.42, 24.65], [-14.59, 2.43, 6.54], [-12.97, 2.77, 6.96], [-12.25, 4.34, 6.97], [-11.97, 1.56, 7.81], [-15.28, 1.74, 8.04], [-12.75, 5.45, 8.29], [-14.55, 0.11, 8.54], [-14.95, 2.78, 9.46], [-15.31, 4.46, 9.8], [-11.99, 4.81, 9.81], [-14.55, 4.81, 11.42], [-12.76, 5.13, 11.45], [-12.31, 1.32, 11.86], [-12.0, 4.02, 12.69], [-15.31, 4.19, 12.97], [-12.76, 2.42, 13.15], [-14.55, 2.59, 13.43], [-14.87, 5.3, 14.27], [-15.31, 1.48, 14.68], [-12.0, 1.81, 14.7], [-14.55, 1.79, 16.31], [-12.76, 2.11, 16.34], [-12.31, 3.77, 16.75], [-12.0, 1.0, 17.58], [-15.31, 1.17, 17.86], [-12.76, 4.87, 18.04], [-14.55, 5.04, 18.32], [-14.87, 2.27, 19.16], [-15.31, 3.93, 19.56], [-11.99, 4.2, 19.56], [-14.54, 4.26, 21.17], [-12.74, 4.54, 21.2], [-12.44, 0.79, 21.38], [-11.98, 3.39, 22.43], [-15.32, 3.65, 22.67], [-12.74, 1.74, 22.86], [-14.53, 2.07, 23.08], [-14.97, 4.8, 23.94], [-0.07, 0.99, 24.19], [-12.11, 0.75, 24.21], [-4.08, 5.15, 43.85], [-5.01, 1.1, 42.91], [-3.12, 1.05, 42.07], [-5.7, 0.09, 41.41], [-4.97, 3.88, 40.55], [-4.22, 2.23, 39.68], [-4.21, 4.97, 39.11], [-4.97, 1.15, 38.23], [-3.19, 0.96, 37.34], [-5.74, 0.05, 36.83], [-4.97, 3.88, 35.93], [-4.2, 2.26, 35.04], [-4.2, 4.99, 34.53], [-4.97, 1.15, 33.63], [-3.19, 0.96, 32.74], [-5.74, 0.05, 32.23], [-4.97, 3.88, 31.33], [-4.22, 2.22, 30.41], [-4.26, 4.94, 29.83], [-5.0, 1.13, 28.91], [-3.18, 0.9, 28.02], [-5.7, 0.08, 27.37], [-5.15, 3.79, 26.47], [-4.39, 1.83, 25.85], [-6.64, 1.51, 43.85], [-7.56, 2.92, 42.91], [-5.67, 2.87, 42.07], [-8.26, 1.92, 41.41], [-7.52, 0.24, 40.55], [-6.77, 4.05, 39.68], [-6.77, 1.32, 39.11], [-7.53, 2.97, 38.23], [-5.74, 2.78, 37.34], [-8.29, 1.87, 36.83], [-7.53, 0.24, 35.93], [-6.76, 4.08, 35.04], [-6.76, 1.35, 34.53], [-7.53, 2.97, 33.63], [-5.74, 2.78, 32.74], [-8.29, 1.87, 32.23], [-7.53, 0.24, 31.33], [-6.76, 4.08, 30.42], [-6.77, 1.33, 29.85], [-7.49, 3.03, 28.94], [-5.67, 2.82, 28.1], [-8.23, 1.94, 27.5], [-7.6, 0.25, 26.39], [-6.94, 3.97, 25.87], [-11.75, 5.15, 43.85], [-12.67, 1.1, 42.91], [-10.78, 1.05, 42.07], [-13.37, 0.09, 41.41], [-12.63, 3.88, 40.55], [-11.88, 2.23, 39.68], [-11.88, 4.97, 39.11], [-12.63, 1.15, 38.23], [-10.85, 0.96, 37.34], [-13.4, 0.05, 36.83], [-12.63, 3.88, 35.93], [-11.87, 2.26, 35.04], [-11.87, 4.99, 34.53], [-12.63, 1.15, 33.63], [-10.85, 0.96, 32.74], [-13.4, 0.05, 32.23], [-12.63, 3.88, 31.33], [-11.87, 2.28, 30.5], [-11.8, 5.05, 30.04], [-12.55, 1.16, 29.11], [-10.77, 1.09, 28.24], [-13.15, 5.44, 27.75], [-12.67, 3.81, 26.68], [-11.33, 2.98, 25.64], [-9.19, 3.33, 43.85], [-10.12, 4.74, 42.91], [-8.23, 4.7, 42.07], [-10.81, 3.74, 41.41], [-10.08, 2.06, 40.55], [-9.33, 0.41, 39.68], [-9.32, 3.15, 39.11], [-10.08, 4.8, 38.23], [-8.3, 4.6, 37.34], [-10.85, 3.69, 36.83], [-10.08, 2.06, 35.93], [-9.31, 0.43, 35.04], [-9.31, 3.17, 34.53], [-10.08, 4.8, 33.63], [-8.3, 4.6, 32.74], [-10.85, 3.69, 32.23], [-10.08, 2.06, 31.33], [-9.29, 0.45, 30.48], [-9.27, 3.17, 29.9], [-10.03, 4.87, 29.08], [-8.34, 4.68, 28.04], [-10.94, 3.78, 27.84], [-10.06, 2.31, 26.9], [-9.6, 0.74, 25.83], [-14.3, 1.51, 43.85], [-15.23, 2.92, 42.91], [-13.34, 2.87, 42.07], [-0.6, 1.92, 41.41], [-15.19, 0.24, 40.55], [-14.44, 4.05, 39.68], [-14.43, 1.32, 39.11], [-15.19, 2.97, 38.23], [-13.4, 2.78, 37.34], [-0.63, 1.87, 36.83], [-15.19, 0.24, 35.93], [-14.42, 4.08, 35.04], [-14.42, 1.35, 34.53], [-15.19, 2.97, 33.63], [-13.4, 2.78, 32.74], [-0.63, 1.87, 32.23], [-15.19, 0.24, 31.33], [-14.43, 4.03, 30.41], [-14.46, 1.26, 29.85], [-15.22, 2.92, 28.97], [-13.37, 2.66, 28.15], [-0.76, 1.75, 27.6], [-14.95, 0.16, 27.13], [-14.52, 3.98, 26.3], [-1.53, 3.33, 43.85], [-2.45, 4.74, 42.91], [-0.56, 4.7, 42.07], [-3.15, 3.74, 41.41], [-2.41, 2.06, 40.55], [-1.66, 0.41, 39.68], [-1.66, 3.15, 39.11], [-2.42, 4.8, 38.23], [-0.63, 4.6, 37.34], [-3.18, 3.69, 36.83], [-2.42, 2.06, 35.93], [-1.65, 0.43, 35.04], [-1.65, 3.17, 34.53], [-2.42, 4.8, 33.63], [-0.63, 4.6, 32.74], [-3.18, 3.69, 32.23], [-2.42, 2.06, 31.33], [-1.7, 0.38, 30.44], [-1.71, 3.1, 29.86], [-2.51, 4.74, 28.97], [-0.72, 4.59, 28.23], [-3.2, 3.69, 27.22], [-2.44, 1.98, 26.52], [-14.46, 1.26, 25.7]], "largest_force_eV_per_A": 0.026}, "notes_on_the_results": {"warnings": ["The joined cell has rearranged, moving an atom of F in MgF₂ by 2.7 Å, and another search could end elsewhere.", "The crystals have begun to react or mix, and the values include that. These atoms have lost at least half of their shortest bonds to their own crystal, and are bonded to the other: 1 F of MgF₂ (from Mg to Ge)."]}, "run_times": ["structure search with the learned potential PET-MAD and D3 (264 atoms): 615 s on 16 vCPUs (AMD EPYC).", "r²SCAN+rVV10 potentials and edges of a bulk crystal in our DFT code, 2 runs (6 to 10 atoms): 3 to 5 s each on 16 vCPUs (AMD EPYC).", "HSE06 band edges of a bulk crystal in our DFT code, 2 runs (6 to 10 atoms): 5 to 33 s each on 16 vCPUs (AMD EPYC, Intel Xeon).", "r²SCAN+rVV10 relaxation of a slab in our DFT code, 3 runs (120 to 264 atoms): 84 to 1,027 s each on 16 vCPUs (AMD EPYC, Intel Xeon).", "r²SCAN+rVV10 single point of a slab in our DFT code, 3 runs (120 to 264 atoms): 28 to 221 s each on 16 vCPUs (AMD EPYC)."]}